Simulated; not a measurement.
{"formula": "Ni15AlSi4", "space_group": "P4/mmm", "property": "plasma frequency and Fermi velocity", "method": {"name": "r²SCAN", "program": "The DFT code and BoltzTraP2 26.3.1", "known_error": "In our tests on 28 metals, its plasma frequencies missed the measured ones by 13% in the median and were mostly too high, most of all in the magnets Fe and FeSn, at 1.7 and 2.6 times the measured."}, "notes": ["BoltzTraP2 interpolated the bands from 266 irreducible k-points. The sums over the Fermi surface are at 300 K, without spin–orbit coupling. The plasma frequency is Drude's, unscreened. All electrons are taken to have one mean free path λ, which isn't calculated. Correlations that make electrons heavier are left out.", "These are the figures of the magnetic order that is given, and can change much with that order."], "caution": "The crystal's structure or ground state is in some doubt; see the notes after the results.", "structure": {"cell": {"a": 3.477, "c": 17.385}, "sites": [["Ni", "1a", 0, 0, 0], ["Ni", "2e", 0, 0.5, 0.5], ["Ni", "2g", 0, 0, 0.2028], ["Ni", "2g", 0, 0, 0.4008], ["Ni", "4i", 0, 0.5, 0.1036], ["Ni", "4i", 0, 0.5, 0.3013], ["Al", "1c", 0.5, 0.5, 0], ["Si", "2h", 0.5, 0.5, 0.2006], ["Si", "2h", 0.5, 0.5, 0.4005]], "relaxed_in": "r²SCAN", "starting_structure": "a guess, made by putting other elements into another crystal's structure, and relaxing or resizing it with learned potentials"}, "values": {"plasma_frequency_eV": 1.9, "rms_fermi_velocity_1e5_m_per_s": 1.65, "resistivity_times_mean_free_path_1e-16_ohm_m2": 27.0, "lowest_plasma_frequency_eV": 1.7, "highest_plasma_frequency_eV": 2.0, "resistivity_times_mean_free_path_along_best_axis_1e-16_ohm_m2": 23.4, "resistivity_times_mean_free_path_along_worst_axis_1e-16_ohm_m2": 39.1, "spin_polarisation_of_current_percent": 16}, "ground_state": {"method": "r²SCAN", "program": "dft", "energy_above_hull_meV_per_atom": 0, "magnetic_order": "ferromagnetic", "kind_of_order_is_decided_in_this_method": false}, "notes_on_the_results": {"notes": ["The plasma frequency is 2.00 eV in the ab plane and 1.70 along c, with a root mean square of 1.90.", "The resistivity times λ is 23.4 × 10⁻¹⁶ Ω m² in the ab plane and 39.1 along c, with a harmonic mean of 27.0.", "The mean plasma frequency is 1.45 eV for the majority spin and 1.24 eV for the minority spin, which add in squares. In these sums the two spins have 0.07 and 0.46 states per eV and atom, with root-mean-square velocities of 3.36 and 1.15 × 10⁵ m/s. With one relaxation time, the current's spin polarisation is 16%, in favour of the majority spin.", "The remaining notes are on the crystal's structure and ground state.", "The magnetic order is undecided, since the lowest states are too close to rank with confidence. DFT often gives a metal weak moments that the real one lacks, so this one's may not be real."]}, "run_times": {"this_property": ["r²SCAN single point with band energies, 8 runs (20 atoms, 1,024 k-points, spin-polarised): from 63 s (bands at 160 k-points) to 97 s (bands at 133 k-points) on 16 vCPUs, summing to 11 min.", "BoltzTraP2, band interpolation and Boltzmann transport, 3 runs (20 atoms, 30 bands): from 6 s (266 irreducible k-points) to 7 s (120 irreducible k-points) on 4 vCPUs (AMD EPYC), summing to 20 s.", "Together these used 2.9 vCPU-hours."]}}